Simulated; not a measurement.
{"series": "Thermal ALD from MoF5 and SiH3Cl", "what_changes": "the film or its face", "about": "These values are gathered from the members' own records, and the series may have further members that aren't given here. A pair of members is compared in the methods that have both. The methods disagree on it if two put it in opposite orders, each by more than any stated margin, and it's otherwise too close to tell if one is within that margin. Signs are counted likewise. A percentage is null where the mean size is within the margin. Agreement between methods doesn't show that they're right.", "quantities": [{"quantity": "the lowest temperature at which the film grows, limited or not, in K", "methods_and_checks": ["Our own mean-field simulations of thermal ALD on one face of the film, every 25 °C from 50 to 650 °C, with rate constants from plane-wave DFT: rev-vdW-DF2's structures and vibrations, and each functional's single points. Doses are 10 Pa of the precursor for 2 s and 100 Pa of each co-reactant for 10 s. optB88-vdW is close kin to rev-vdW-DF2, and RPBE has no dispersion, which can give a molecule a false barrier to landing. The model has only the film's own surface and buries free carbon only where a quantity says so, so it can miss the decomposition that ends a real window. It assumes that by-products never return, so that an uphill cycle can run, that a dose of Si or B limits itself, and that just one layer of a compound film can react in a cycle, and mixes freely. It also assumes that H and a co-reactant's own species don't crowd the precursor's, though in DFT's layers they do. Many windows rest on that, so a note gives rev-vdW-DF2's value with shared crowding where it differs. Each cycle has its own list of steps, whose choice can change a carbon-bearing precursor's growth hundreds of times, and decide whether there is any. A full layer can jam, since a step's products need their whole size in it, which can give a false lack of growth. Growth can be very sensitive to those sizes: making one residue 7% smaller cut one cycle's a hundredfold, and giving fragments that differ only in H their own sizes, in place of one, moved some onsets by over 200 K, in several functionals alike. Growth counts as the film's where it's near its composition, the precursor doesn't go on depositing with its residues, and no one foreign solid stays favoured, with over one atom a nm² of its foreign elements on the face, through all the doses (in unlimited growth, the precursor's) of the last cycle, or of most of the last ones where they swing. One usually is after some dose, so a real film may be impure. Growth doesn't count as self-limited where a longer dose of the precursor, or of a co-reactant with Al or Zn, was found to raise the deposit steeply, to several layers. All four functionals put every checked deposition from a halide, a carbonyl or RuO4 too far uphill, by about half of its enthalpy's mean size, so a lack of growth, or etching, may be false even where they agree. This model missed our pass mark against published processes (70% of each outcome right, and temperatures within 50 K, better than guessing their median and 75% in order). So did an earlier version, whose cases guided its changes. It ran at its own doses, on flat faces, and is fitted to no case, but wasn't built blind to any. Growth counted, self-limited or not, at any temperature that the paper tried, unless one foreign solid stayed favoured. The figures are rev-vdW-DF2's. Its new cases are too few for a pass. Of 6 processes that grew the metal, it grew it in 3, but all of those are just old cases with one more dose. In 6 that grew an oxide or a nitride, it grew no metal, but nothing else either. For 7 precursors, its temperatures of decomposition were a mean 219 K from the published ones (42% of the absolute temperature; +162 K with its sign), or 120 K (23%; +40 K) if their carbon can become graphite, against 85 K for guessing their median. Many of the published ones are only upper bounds, and one is disputed. On the old cases, which are no test of the changes, it grew the metal in 19 of the 24 that did (RPBE in 4, and rev-vdW-DF2 in 2 if every adsorbate crowds every other), and wrongly in 3 of the 11 that didn't. It was off by 78 K (16%; +58 K) in 18 lowest reported temperatures of growth, against 47 K for guessing, and by 267 K (50%; +255 K) in 8 of decomposition, or 126 K (24%; +37 K) with graphite, against 86 K. Temperatures outside 50 to 650 °C count as those ends, and without graphite 9 of the 15 precursors didn't decompose below 650 °C. Most of the processes that grew the metal burn the ligands of Ru, Rh or Ir, and none confirms the model's growth from a chloride, or of a silicide or an aluminide. The model also missed our pass mark on published processes for Co, Cu, Ni, Pt, W and four nitrides, with no silicide or aluminide among them. They were listed beforehand, but the model was then changed after runs on closely related cycles, and a few weren't calculated. In rev-vdW-DF2 it grew the metal in 13 of 15 that did (7 if every adsorbate crowds every other, and 4 in RPBE), though two of those were only a Cu precursor's own decomposition. The count stayed at 13 until more of nitrogen's steps were added, which made it 14, but that came after these results had been seen, so the gain is no test. It grew the metal in just 2 of 12 more that had been set aside as poorer tests. It grew a conducting nitride in 2 of 10 that did, and only from 450 °C. Of 28 that gave an oxide, another nitride or nothing, it wrongly grew the conductor in 11 (4 with that crowding), and nothing in 14. With O₂ or O₃ as the only co-reactant, all 12 processes of Co, Cu, Ni and W really gave oxides, but it gave the metal in 7. It was off by a mean 122 K (23% of the absolute temperature; +89 K with its sign) in 11 lowest reported temperatures of growth, most of all on the nitrides, against 79 K for guessing their median. In 11 temperatures of decomposition, many only bounds and none on Cu or Ni, it was off by 264 K (51%; +264 K), or 135 K (26%; +84 K) with graphite, against 66 K. Those figures count as 650 °C the 2 that didn't grow below that, and the 7 that didn't decompose (1 with graphite)."], "members": [{"member": "Mo₃Si(110)", "note": "None up to 923 K in rev-vdW-DF2, r²SCAN+rVV10, optB88-vdW and RPBE. That rate is an upper bound, and the pressure can be several powers of ten off, so any etching, onset or end of growth there is unsure. In rev-vdW-DF2 at 175 to 400 °C a dose converts or removes nearly all of the main solid in the one layer within reach, so with a deeper reach it might go on. Near or below the simulated amounts of F*, DFT's layers rebuild the face or react, so their saturation is unsure, and a real face may go on reacting."}, {"member": "Mo₅Si₃(110)", "note": "None up to 923 K in rev-vdW-DF2, optB88-vdW and RPBE. Any metal from the precursor by itself grows at this compound face's rates, though it would soon cover the face, so such growth may be false. MoF4 leaves as fast as its vapour pressure in the model allows at 100 to 150 °C in rev-vdW-DF2; 200 to 275 °C in r²SCAN+rVV10; 150 to 225 °C in optB88-vdW. That rate is an upper bound, and the pressure can be several powers of ten off, so any etching, onset or end of growth there is unsure. Only thresholds tell the two apart, so it may still rise in step with the dose. In rev-vdW-DF2 at 275 to 400 °C a dose converts or removes nearly all of the main solid in the one layer within reach, so with a deeper reach it might go on. Near or below the simulated amounts of F*, DFT's layers rebuild the face or react, so their saturation is unsure, and a real face may go on reacting.", "r²SCAN+rVV10": 523.0}, {"member": "hexagonal MoSi₂(10-11)", "note": "With shared crowding, 623 K. MoF4 leaves as fast as its vapour pressure in the model allows at 100 °C in rev-vdW-DF2; 200 °C in r²SCAN+rVV10; 150 °C in optB88-vdW. That rate is an upper bound, and the pressure can be several powers of ten off, so any etching, onset or end of growth there is unsure. Near or below the simulated amounts of Cl* and F*, DFT's layers rebuild the face or react, so their saturation is unsure, and a real face may go on reacting.", "r²SCAN+rVV10": 623.0, "optB88-vdW": 598.0, "RPBE": 898.0}, {"member": "tetragonal MoSi₂(110)", "note": "Perhaps lower in optB88-vdW. With shared crowding, 373 K. Any metal from the precursor by itself grows at this compound face's rates, though it would soon cover the face, so such growth may be false. That rate is an upper bound, and the pressure can be several powers of ten off, so any etching, onset or end of growth there is unsure. In rev-vdW-DF2 at 175 to 400 °C a dose converts or removes nearly all of the main solid in the one layer within reach, so with a deeper reach it might go on.", "rev-vdW-DF2": 398.0, "r²SCAN+rVV10": 448.0, "optB88-vdW": 323.0, "RPBE": 398.0}, {"member": "tetragonal MoSi₂(112)", "note": "None up to 923 K in RPBE. With shared crowding, 848 K. Any metal from the precursor by itself grows at this compound face's rates, though it would soon cover the face, so such growth may be false. MoF4 leaves as fast as its vapour pressure in the model allows at 100 to 175 °C in rev-vdW-DF2; 200 to 275 °C in r²SCAN+rVV10; 150 to 275 °C in optB88-vdW. That rate is an upper bound, and the pressure can be several powers of ten off, so any etching, onset or end of growth there is unsure. Growth counts as self-limited at 525 to 650 °C in rev-vdW-DF2; 425 to 650 °C in r²SCAN+rVV10; 425 to 650 °C in optB88-vdW, though it's unlimited at a lower temperature. Only thresholds tell the two apart, so it may still rise in step with the dose. At 450 °C in optB88-vdW the cycles don't settle, but swing, and their mean is given. Such swings need the model's uniform layer, and may not be real. Near or below the simulated amounts of F*, DFT's layers rebuild the face or react, so their saturation is unsure, and a real face may go on reacting.", "rev-vdW-DF2": 723.0, "r²SCAN+rVV10": 773.0, "optB88-vdW": 723.0}]}, {"quantity": "the lowest temperature at which the precursor by itself goes on depositing its metal, or a carbide, nitride, oxide or phosphide of it, in K", "methods_and_checks": ["Our own mean-field simulations of thermal ALD on one face of the film, every 25 °C from 50 to 650 °C, with rate constants from plane-wave DFT: rev-vdW-DF2's structures and vibrations, and each functional's single points. Doses are 10 Pa of the precursor for 2 s and 100 Pa of each co-reactant for 10 s. optB88-vdW is close kin to rev-vdW-DF2, and RPBE has no dispersion, which can give a molecule a false barrier to landing. The model has only the film's own surface and buries free carbon only where a quantity says so, so it can miss the decomposition that ends a real window. It assumes that by-products never return, so that an uphill cycle can run, that a dose of Si or B limits itself, and that just one layer of a compound film can react in a cycle, and mixes freely. It also assumes that H and a co-reactant's own species don't crowd the precursor's, though in DFT's layers they do. Many windows rest on that, so a note gives rev-vdW-DF2's value with shared crowding where it differs. Each cycle has its own list of steps, whose choice can change a carbon-bearing precursor's growth hundreds of times, and decide whether there is any. A full layer can jam, since a step's products need their whole size in it, which can give a false lack of growth. Growth can be very sensitive to those sizes: making one residue 7% smaller cut one cycle's a hundredfold, and giving fragments that differ only in H their own sizes, in place of one, moved some onsets by over 200 K, in several functionals alike. Growth counts as the film's where it's near its composition, the precursor doesn't go on depositing with its residues, and no one foreign solid stays favoured, with over one atom a nm² of its foreign elements on the face, through all the doses (in unlimited growth, the precursor's) of the last cycle, or of most of the last ones where they swing. One usually is after some dose, so a real film may be impure. Growth doesn't count as self-limited where a longer dose of the precursor, or of a co-reactant with Al or Zn, was found to raise the deposit steeply, to several layers. All four functionals put every checked deposition from a halide, a carbonyl or RuO4 too far uphill, by about half of its enthalpy's mean size, so a lack of growth, or etching, may be false even where they agree. This model missed our pass mark against published processes (70% of each outcome right, and temperatures within 50 K, better than guessing their median and 75% in order). So did an earlier version, whose cases guided its changes. It ran at its own doses, on flat faces, and is fitted to no case, but wasn't built blind to any. Growth counted, self-limited or not, at any temperature that the paper tried, unless one foreign solid stayed favoured. The figures are rev-vdW-DF2's. Its new cases are too few for a pass. Of 6 processes that grew the metal, it grew it in 3, but all of those are just old cases with one more dose. In 6 that grew an oxide or a nitride, it grew no metal, but nothing else either. For 7 precursors, its temperatures of decomposition were a mean 219 K from the published ones (42% of the absolute temperature; +162 K with its sign), or 120 K (23%; +40 K) if their carbon can become graphite, against 85 K for guessing their median. Many of the published ones are only upper bounds, and one is disputed. On the old cases, which are no test of the changes, it grew the metal in 19 of the 24 that did (RPBE in 4, and rev-vdW-DF2 in 2 if every adsorbate crowds every other), and wrongly in 3 of the 11 that didn't. It was off by 78 K (16%; +58 K) in 18 lowest reported temperatures of growth, against 47 K for guessing, and by 267 K (50%; +255 K) in 8 of decomposition, or 126 K (24%; +37 K) with graphite, against 86 K. Temperatures outside 50 to 650 °C count as those ends, and without graphite 9 of the 15 precursors didn't decompose below 650 °C. Most of the processes that grew the metal burn the ligands of Ru, Rh or Ir, and none confirms the model's growth from a chloride, or of a silicide or an aluminide. The model also missed our pass mark on published processes for Co, Cu, Ni, Pt, W and four nitrides, with no silicide or aluminide among them. They were listed beforehand, but the model was then changed after runs on closely related cycles, and a few weren't calculated. In rev-vdW-DF2 it grew the metal in 13 of 15 that did (7 if every adsorbate crowds every other, and 4 in RPBE), though two of those were only a Cu precursor's own decomposition. The count stayed at 13 until more of nitrogen's steps were added, which made it 14, but that came after these results had been seen, so the gain is no test. It grew the metal in just 2 of 12 more that had been set aside as poorer tests. It grew a conducting nitride in 2 of 10 that did, and only from 450 °C. Of 28 that gave an oxide, another nitride or nothing, it wrongly grew the conductor in 11 (4 with that crowding), and nothing in 14. With O₂ or O₃ as the only co-reactant, all 12 processes of Co, Cu, Ni and W really gave oxides, but it gave the metal in 7. It was off by a mean 122 K (23% of the absolute temperature; +89 K with its sign) in 11 lowest reported temperatures of growth, most of all on the nitrides, against 79 K for guessing their median. In 11 temperatures of decomposition, many only bounds and none on Cu or Ni, it was off by 264 K (51%; +264 K), or 135 K (26%; +84 K) with graphite, against 66 K. Those figures count as 650 °C the 2 that didn't grow below that, and the 7 that didn't decompose (1 with graphite)."], "members": [{"member": "Mo₃Si(110)", "note": "None up to 923 K in rev-vdW-DF2, r²SCAN+rVV10, optB88-vdW and RPBE. MoF4 leaves as fast as its vapour pressure in the model allows at 100 °C in rev-vdW-DF2; 150 °C in optB88-vdW. That rate is an upper bound, and the pressure can be several powers of ten off, so any etching, onset or end of growth there is unsure. Near or below the simulated amounts of F*, DFT's layers rebuild the face or react, so their saturation is unsure, and a real face may go on reacting."}, {"member": "Mo₅Si₃(110)", "note": "None up to 923 K in rev-vdW-DF2, optB88-vdW and RPBE. Any metal from the precursor by itself grows at this compound face's rates, though it would soon cover the face, so such growth may be false. MoF4 leaves as fast as its vapour pressure in the model allows at 100 to 150 °C in rev-vdW-DF2; 200 to 275 °C in r²SCAN+rVV10; 150 to 225 °C in optB88-vdW. That rate is an upper bound, and the pressure can be several powers of ten off, so any etching, onset or end of growth there is unsure. Near or below the simulated amounts of F*, DFT's layers rebuild the face or react, so their saturation is unsure, and a real face may go on reacting.", "r²SCAN+rVV10": 523.0}, {"member": "hexagonal MoSi₂(10-11)", "note": "None up to 923 K in rev-vdW-DF2, r²SCAN+rVV10, optB88-vdW and RPBE. MoF4 leaves as fast as its vapour pressure in the model allows at 100 °C in rev-vdW-DF2; 150 °C in optB88-vdW. That rate is an upper bound, and the pressure can be several powers of ten off, so any etching, onset or end of growth there is unsure. Near or below the simulated amounts of F*, DFT's layers rebuild the face or react, so their saturation is unsure, and a real face may go on reacting."}, {"member": "tetragonal MoSi₂(110)", "note": "None up to 923 K in r²SCAN+rVV10 and RPBE. Any metal from the precursor by itself grows at this compound face's rates, though it would soon cover the face, so such growth may be false. That rate is an upper bound, and the pressure can be several powers of ten off, so any etching, onset or end of growth there is unsure.", "rev-vdW-DF2": 698.0, "optB88-vdW": 698.0}, {"member": "tetragonal MoSi₂(112)", "note": "None up to 923 K in RPBE. Perhaps lower in rev-vdW-DF2 and optB88-vdW. Any metal from the precursor by itself grows at this compound face's rates, though it would soon cover the face, so such growth may be false. MoF4 leaves as fast as its vapour pressure in the model allows at 100 to 175 °C in rev-vdW-DF2; 200 to 275 °C in r²SCAN+rVV10; 150 to 275 °C in optB88-vdW. That rate is an upper bound, and the pressure can be several powers of ten off, so any etching, onset or end of growth there is unsure. Near or below the simulated amounts of F*, DFT's layers rebuild the face or react, so their saturation is unsure, and a real face may go on reacting.", "rev-vdW-DF2": 323.0, "r²SCAN+rVV10": 398.0, "optB88-vdW": 323.0}]}, {"quantity": "the width of the film's window of self-limited growth up to 400 °C, in K (25 for each temperature in it)", "methods_and_checks": ["Our own mean-field simulations of thermal ALD on one face of the film, every 25 °C from 50 to 650 °C, with rate constants from plane-wave DFT: rev-vdW-DF2's structures and vibrations, and each functional's single points. Doses are 10 Pa of the precursor for 2 s and 100 Pa of each co-reactant for 10 s. optB88-vdW is close kin to rev-vdW-DF2, and RPBE has no dispersion, which can give a molecule a false barrier to landing. The model has only the film's own surface and buries free carbon only where a quantity says so, so it can miss the decomposition that ends a real window. It assumes that by-products never return, so that an uphill cycle can run, that a dose of Si or B limits itself, and that just one layer of a compound film can react in a cycle, and mixes freely. It also assumes that H and a co-reactant's own species don't crowd the precursor's, though in DFT's layers they do. Many windows rest on that, so a note gives rev-vdW-DF2's value with shared crowding where it differs. Each cycle has its own list of steps, whose choice can change a carbon-bearing precursor's growth hundreds of times, and decide whether there is any. A full layer can jam, since a step's products need their whole size in it, which can give a false lack of growth. Growth can be very sensitive to those sizes: making one residue 7% smaller cut one cycle's a hundredfold, and giving fragments that differ only in H their own sizes, in place of one, moved some onsets by over 200 K, in several functionals alike. Growth counts as the film's where it's near its composition, the precursor doesn't go on depositing with its residues, and no one foreign solid stays favoured, with over one atom a nm² of its foreign elements on the face, through all the doses (in unlimited growth, the precursor's) of the last cycle, or of most of the last ones where they swing. One usually is after some dose, so a real film may be impure. Growth doesn't count as self-limited where a longer dose of the precursor, or of a co-reactant with Al or Zn, was found to raise the deposit steeply, to several layers. All four functionals put every checked deposition from a halide, a carbonyl or RuO4 too far uphill, by about half of its enthalpy's mean size, so a lack of growth, or etching, may be false even where they agree. This model missed our pass mark against published processes (70% of each outcome right, and temperatures within 50 K, better than guessing their median and 75% in order). So did an earlier version, whose cases guided its changes. It ran at its own doses, on flat faces, and is fitted to no case, but wasn't built blind to any. Growth counted, self-limited or not, at any temperature that the paper tried, unless one foreign solid stayed favoured. The figures are rev-vdW-DF2's. Its new cases are too few for a pass. Of 6 processes that grew the metal, it grew it in 3, but all of those are just old cases with one more dose. In 6 that grew an oxide or a nitride, it grew no metal, but nothing else either. For 7 precursors, its temperatures of decomposition were a mean 219 K from the published ones (42% of the absolute temperature; +162 K with its sign), or 120 K (23%; +40 K) if their carbon can become graphite, against 85 K for guessing their median. Many of the published ones are only upper bounds, and one is disputed. On the old cases, which are no test of the changes, it grew the metal in 19 of the 24 that did (RPBE in 4, and rev-vdW-DF2 in 2 if every adsorbate crowds every other), and wrongly in 3 of the 11 that didn't. It was off by 78 K (16%; +58 K) in 18 lowest reported temperatures of growth, against 47 K for guessing, and by 267 K (50%; +255 K) in 8 of decomposition, or 126 K (24%; +37 K) with graphite, against 86 K. Temperatures outside 50 to 650 °C count as those ends, and without graphite 9 of the 15 precursors didn't decompose below 650 °C. Most of the processes that grew the metal burn the ligands of Ru, Rh or Ir, and none confirms the model's growth from a chloride, or of a silicide or an aluminide. The model also missed our pass mark on published processes for Co, Cu, Ni, Pt, W and four nitrides, with no silicide or aluminide among them. They were listed beforehand, but the model was then changed after runs on closely related cycles, and a few weren't calculated. In rev-vdW-DF2 it grew the metal in 13 of 15 that did (7 if every adsorbate crowds every other, and 4 in RPBE), though two of those were only a Cu precursor's own decomposition. The count stayed at 13 until more of nitrogen's steps were added, which made it 14, but that came after these results had been seen, so the gain is no test. It grew the metal in just 2 of 12 more that had been set aside as poorer tests. It grew a conducting nitride in 2 of 10 that did, and only from 450 °C. Of 28 that gave an oxide, another nitride or nothing, it wrongly grew the conductor in 11 (4 with that crowding), and nothing in 14. With O₂ or O₃ as the only co-reactant, all 12 processes of Co, Cu, Ni and W really gave oxides, but it gave the metal in 7. It was off by a mean 122 K (23% of the absolute temperature; +89 K with its sign) in 11 lowest reported temperatures of growth, most of all on the nitrides, against 79 K for guessing their median. In 11 temperatures of decomposition, many only bounds and none on Cu or Ni, it was off by 264 K (51%; +264 K), or 135 K (26%; +84 K) with graphite, against 66 K. Those figures count as 650 °C the 2 that didn't grow below that, and the 7 that didn't decompose (1 with graphite)."], "members": [{"member": "Mo₃Si(110)", "note": "That rate is an upper bound, and the pressure can be several powers of ten off, so any etching, onset or end of growth there is unsure. In rev-vdW-DF2 at 175 to 400 °C a dose converts or removes nearly all of the main solid in the one layer within reach, so with a deeper reach it might go on. Near or below the simulated amounts of F*, DFT's layers rebuild the face or react, so their saturation is unsure, and a real face may go on reacting.", "rev-vdW-DF2": 0.0, "r²SCAN+rVV10": 0.0, "optB88-vdW": 0.0, "RPBE": 0.0}, {"member": "Mo₅Si₃(110)", "note": "Any metal from the precursor by itself grows at this compound face's rates, though it would soon cover the face, so such growth may be false. MoF4 leaves as fast as its vapour pressure in the model allows at 100 to 150 °C in rev-vdW-DF2; 200 to 275 °C in r²SCAN+rVV10; 150 to 225 °C in optB88-vdW. That rate is an upper bound, and the pressure can be several powers of ten off, so any etching, onset or end of growth there is unsure. Only thresholds tell the two apart, so it may still rise in step with the dose. In rev-vdW-DF2 at 275 to 400 °C a dose converts or removes nearly all of the main solid in the one layer within reach, so with a deeper reach it might go on. Near or below the simulated amounts of F*, DFT's layers rebuild the face or react, so their saturation is unsure, and a real face may go on reacting.", "rev-vdW-DF2": 0.0, "r²SCAN+rVV10": 0.0, "optB88-vdW": 0.0, "RPBE": 0.0}, {"member": "hexagonal MoSi₂(10-11)", "note": "With shared crowding, 75 K. MoF4 leaves as fast as its vapour pressure in the model allows at 100 °C in rev-vdW-DF2; 200 °C in r²SCAN+rVV10; 150 °C in optB88-vdW. That rate is an upper bound, and the pressure can be several powers of ten off, so any etching, onset or end of growth there is unsure. Near or below the simulated amounts of Cl* and F*, DFT's layers rebuild the face or react, so their saturation is unsure, and a real face may go on reacting.", "r²SCAN+rVV10": 75.0, "optB88-vdW": 100.0, "RPBE": 0.0}, {"member": "tetragonal MoSi₂(110)", "note": "Any metal from the precursor by itself grows at this compound face's rates, though it would soon cover the face, so such growth may be false. That rate is an upper bound, and the pressure can be several powers of ten off, so any etching, onset or end of growth there is unsure. In rev-vdW-DF2 at 175 to 400 °C a dose converts or removes nearly all of the main solid in the one layer within reach, so with a deeper reach it might go on.", "RPBE": 175.0}, {"member": "tetragonal MoSi₂(112)", "note": "Any metal from the precursor by itself grows at this compound face's rates, though it would soon cover the face, so such growth may be false. MoF4 leaves as fast as its vapour pressure in the model allows at 100 to 175 °C in rev-vdW-DF2; 200 to 275 °C in r²SCAN+rVV10; 150 to 275 °C in optB88-vdW. That rate is an upper bound, and the pressure can be several powers of ten off, so any etching, onset or end of growth there is unsure. Growth counts as self-limited at 525 to 650 °C in rev-vdW-DF2; 425 to 650 °C in r²SCAN+rVV10; 425 to 650 °C in optB88-vdW, though it's unlimited at a lower temperature. Only thresholds tell the two apart, so it may still rise in step with the dose. At 450 °C in optB88-vdW the cycles don't settle, but swing, and their mean is given. Such swings need the model's uniform layer, and may not be real. Near or below the simulated amounts of F*, DFT's layers rebuild the face or react, so their saturation is unsure, and a real face may go on reacting.", "rev-vdW-DF2": 0.0, "r²SCAN+rVV10": 0.0, "optB88-vdW": 0.0, "RPBE": 0.0}]}]}